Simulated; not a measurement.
{"series": "Sb clusters on bare NiAl(110)", "what_changes": "the number of atoms", "about": "These values are gathered from the members' own records, and the series may have further members that aren't given here. A pair of members is compared in the methods that have both. The methods disagree on it if two put it in opposite orders, each by more than any stated margin, and it's otherwise too close to tell if one is within that margin. Signs are counted likewise. A percentage is null where the mean size is within the margin. Agreement between methods doesn't show that they're right.", "quantities": [{"quantity": "heaped less flat, for the whole cluster (positive if flat is lower), in eV", "methods_and_checks": ["Slab DFT in our DFT code, on the lowest flat and heaped clusters that a search with learned potentials and DFT found. Each semilocal method relaxed those, and any hybrid's or VASP's values are single points. A positive binding is a gain. One that breaks or much stretches a bond of the slab counts as reacted, and is used only where no other was found, or where most clusters react. A cluster is heaped if an atom sits on top of others, or stands over 1.2 Å above one and clearly further from the slab, so an upright one counts. Any other is called flat, and can be tilted, puckered or even three-dimensional. Either may be a saddle. This method missed our own marks against measurements. In r²SCAN+rVV10, dimers' binding on metals had a median error of 47% (0.09 eV; always guessing the measured median gives 34%), too strong in 6 of 14, with the right sign in 10 of 11 changes over 0.1 eV. Lone atoms' binding, nearly all on metals, had a median error of 26% (0.53 eV; always guessing the measured median gives 15%), too strong in 21 of 26, with the right sign in 48 of 62 changes over 0.1 eV. Whether the flat cluster of six is the lower gave the observed wetting in 50 of 59 pairs, and wrongly said 'wets' in 9 and 'does not wet' in 0, while guessing that metals alone are wetted gets 50. No nitride, silica or passivated face was among these. The search can miss a form's lowest cluster, and the slab, its mesh or a sheet's cell can be too small. A search of twice the effort from another seed, on 25 random pairs whose surface mostly stays intact, ended over 0.1 eV lower for 8 of 129 structures and as much higher for 1 (by at most 1.2 eV, or 11% of that one's binding against free atoms). It found 6 forms that the first hadn't, and missed 3. With a denser mesh (and a metal one layer thicker) or a wider sheet, the binding per atom of 12 clusters of four against free atoms moved by at most 0.09 eV (2%). Heaped less flat moved by at most 0.11 eV (10% of its mean size), but for one case whose new search missed the lowest heap, by 2.0 eV."], "members": [{"member": "2 atoms", "r²SCAN+rVV10": 2.84, "RPBE": 2.38}, {"member": "3 atoms", "r²SCAN+rVV10": 1.86, "RPBE": 1.5}, {"member": "4 atoms", "r²SCAN+rVV10": 3.03, "RPBE": 2.39}], "agreement": {"margin": 0.05, "RPBE against r²SCAN+rVV10": {"on_each_member's_sign": {"agree": 3, "disagree": 0}, "on_each_pair's_order": {"agree": 2, "disagree": 0, "too_close_to_tell": 1}, "mean_difference": -0.487, "mean_absolute_difference_as_percent_of_the_mean_size": 18.9, "mean_absolute_difference_in_changes_between_members_as_percent_of_their_mean_size": 23.9}}}, {"quantity": "binding of the last atom, against a lone adatom, in eV", "methods_and_checks": ["Slab DFT in our DFT code, on the lowest flat and heaped clusters that a search with learned potentials and DFT found. Each semilocal method relaxed those, and any hybrid's or VASP's values are single points. A positive binding is a gain. One that breaks or much stretches a bond of the slab counts as reacted, and is used only where no other was found, or where most clusters react. A cluster is heaped if an atom sits on top of others, or stands over 1.2 Å above one and clearly further from the slab, so an upright one counts. Any other is called flat, and can be tilted, puckered or even three-dimensional. Either may be a saddle. This method missed our own marks against measurements. In r²SCAN+rVV10, dimers' binding on metals had a median error of 47% (0.09 eV; always guessing the measured median gives 34%), too strong in 6 of 14, with the right sign in 10 of 11 changes over 0.1 eV. Lone atoms' binding, nearly all on metals, had a median error of 26% (0.53 eV; always guessing the measured median gives 15%), too strong in 21 of 26, with the right sign in 48 of 62 changes over 0.1 eV. Whether the flat cluster of six is the lower gave the observed wetting in 50 of 59 pairs, and wrongly said 'wets' in 9 and 'does not wet' in 0, while guessing that metals alone are wetted gets 50. No nitride, silica or passivated face was among these. The search can miss a form's lowest cluster, and the slab, its mesh or a sheet's cell can be too small. A search of twice the effort from another seed, on 25 random pairs whose surface mostly stays intact, ended over 0.1 eV lower for 8 of 129 structures and as much higher for 1 (by at most 1.2 eV, or 11% of that one's binding against free atoms). It found 6 forms that the first hadn't, and missed 3. With a denser mesh (and a metal one layer thicker) or a wider sheet, the binding per atom of 12 clusters of four against free atoms moved by at most 0.09 eV (2%). Heaped less flat moved by at most 0.11 eV (10% of its mean size), but for one case whose new search missed the lowest heap, by 2.0 eV."], "members": [{"member": "2 atoms", "r²SCAN+rVV10": 0.07, "RPBE": 0.09}, {"member": "3 atoms", "r²SCAN+rVV10": 0.15, "RPBE": 0.13}, {"member": "4 atoms", "r²SCAN+rVV10": 0.25, "RPBE": 0.25}], "agreement": {"margin": 0.05, "RPBE against r²SCAN+rVV10": {"on_each_member's_sign": {"agree": 3, "disagree": 0}, "on_each_pair's_order": {"agree": 2, "disagree": 0, "too_close_to_tell": 1}, "mean_difference": 0.0, "mean_absolute_difference_as_percent_of_the_mean_size": 8.5, "mean_absolute_difference_in_changes_between_members_as_percent_of_their_mean_size": 22.2}}}]}